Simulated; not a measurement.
{"title": "Diffusion of H through Ag, as an interstitial", "series": ["H in elemental metals, between the sites", "Light impurities in Ag, between the sites"], "method": "Plane-wave PAW DFT in VASP 6.6.1, in a neutral periodic cell of the ideal crystal, of fixed size, with no spin–orbit coupling. The supercells have no spin, though PBEsol tested the guest's main structures for a moment. The learned potentials PET-MAD-S 1.6 and PET-OMat-S 1.0 proposed structures and shaped the optimiser's steps, and give none of the values. r²SCAN relaxed them with quicker settings: a coarse 2×2×2 k-mesh, a smearing of 0.2 eV, a cutoff of 400 eV, and softer PAW datasets, some with fewer semicore shells. Those also gave the guest's force constants, by central differences with the host held still. Its final energies are single points at 500 eV, with the recommended or harder datasets, on a 5×5×5 mesh in the coarse mesh's density (Harris's energy), extrapolated from a smearing of 0.1 eV to none. For those each structure was given any symmetry that it had within 0.1 Å, and stretched to those datasets' lattice, which was relaxed at 800 eV. r²SCAN+rVV10, PBEsol and RPBE gave single points at those structures on the coarse mesh, stretched to each one's own lattice (for r²SCAN+rVV10 only to first order, by the pressure), and take r²SCAN's correction for the mesh and its force constants. Each relaxed its own gases and elements.", "search": "Between them the potentials found 6 forms and tried 47 paths. r²SCAN's runs on those that could matter numbered 4 for single points, 2 for relaxations and 1 for searches for saddles. Each new saddle that converged was followed down to its ends. Twenty random cases were searched again, harder and from another seed but with the same potentials. They gave no path that was over 0.02 eV (1%) lower. The guest may push out a host atom that stays near, but the crystal has no other defect. In a real film, grain boundaries are often much faster than the lattice.", "definitions": "A migration barrier is the highest saddle of the lowest path found on which the guest can travel without end in those directions, over its lowest form. Directions are on the conventional cell's three axes. The diffusivity is a lone interstitial's, from harmonic transition-state theory for each hop found, summed over the crystal's network of them. It counts only the guest's own vibrations, and leaves out the host's, tunnelling, recrossing, expansion, melting and changes of phase. The theory fails where a barrier is under a few kT, and an error of 0.1 eV is 0.75 decades at 400 °C. The activation energy and D₀ are those of the tangent to ln D against 1/kT. The permeability is the interstitials' steady flux times a film's thickness, with 1 bar of each named gas on one side and no guest on the other. It assumes a dilute solution, surfaces in equilibrium with the gases, and that no compound of the guest forms, so under a reactive gas it's only a coefficient, to be scaled down to the guest's real activity. A relaxation volume is the defect's swelling of the crystal at a fixed shape: the rise in the cell's pressure times its volume, over the bulk modulus for an even scaling of the perfect crystal. A free crystal's can differ much where the crystal is anisotropic or its atoms shift under pressure, and a small one even in sign. The strain energy is roughly what the even swelling would release, and hasn't been taken off.", "known_errors": "The main method was set against measurements of hydrogen in metals: 7 activation energies were off by 22% on average (0.05 eV, at worst 0.19, and 5 too high), and their changes between hosts by 44%, with the right sign in 11 of the 12 large ones; 6 diffusivities were off by 0.3 decades on average (at worst 0.6, and 4 too high). That missed our marks for the activation energies. Any other quantity here is unchecked. In tests, a still finer mesh moved barriers by up to 0.04 eV (3%) in eight cases, harder datasets at 600 eV by up to 0.01 eV (1%) in six, and a self-consistent density by as much in five. The fine mesh's own correction can be 0.2 eV (about 10%), so the path that the coarse one chose may not be quite the lowest. The cell's size wasn't tested. Relaxation volumes come from the coarse mesh, and were up to 12% off for five interstitials, and probably about 20% for copper's vacancy, though one doubtful test gave 50%. A hop that seemed to lie well under the highest had only one single point, which can miss its top.", "host": {"name": "Ag", "structure": "face-centred cubic", "space_group": "Fm-3m (225)", "r²SCAN lattice constants, Å": [4.106, 4.106, 4.106], "r²SCAN bulk modulus, under a uniform stretch with no relaxation, GPa": 104, "supercell": "108 sites, about 12 Å or more from their images"}, "traps": "In r²SCAN, a vacancy binds this guest by 0.21 eV. Such traps lower the effective diffusivity, but not the steady permeation by interstitials.", "values": {"migration barrier in all three dimensions, eV": {"static": {"r²SCAN": 0.17, "r²SCAN+rVV10": 0.2, "PBEsol": 0.26, "RPBE": 0.13}, "with zero-point energies": {"r²SCAN": 0.23, "r²SCAN+rVV10": 0.25, "PBEsol": 0.32, "RPBE": 0.19}}, "agreement": "r²SCAN, r²SCAN+rVV10, PBEsol and RPBE put the lowest static barrier from 0.13 to 0.26 eV, a spread of 76% of r²SCAN's value. Only r²SCAN is at its own minimum and saddle, which may explain part of that.", "diffusivity": {"log₁₀ D, with D in m²/s": {"100 °C": {"r²SCAN": -9.5, "r²SCAN+rVV10": -9.9, "PBEsol": -10.7, "RPBE": -9.0}, "400 °C": {"r²SCAN": -8.2, "r²SCAN+rVV10": -8.4, "PBEsol": -8.8, "RPBE": -8.0}, "800 °C": {"r²SCAN": -7.7, "r²SCAN+rVV10": -7.8, "PBEsol": -8.0, "RPBE": -7.5}}, "activation energy at 400 °C, eV": {"r²SCAN": 0.21, "r²SCAN+rVV10": 0.23, "PBEsol": 0.29, "RPBE": 0.17}, "log₁₀ D₀ at 400 °C, with D₀ in m²/s": {"r²SCAN": -6.7, "r²SCAN+rVV10": -6.7, "PBEsol": -6.6, "RPBE": -6.7}}, "r²SCAN's diffusivity of deuterium over that of H": {"100 °C": 1.13, "400 °C": 0.83, "800 °C": 0.75}, "log₁₀ of the permeability, in atoms m⁻¹ s⁻¹": {"under H₂": {"100 °C": {"r²SCAN": 7.4, "r²SCAN+rVV10": 8.0, "PBEsol": 10.6, "RPBE": 5.4}, "400 °C": {"r²SCAN": 12.8, "r²SCAN+rVV10": 13.1, "PBEsol": 14.5, "RPBE": 11.7}, "800 °C": {"r²SCAN": 15.3, "r²SCAN+rVV10": 15.5, "PBEsol": 16.4, "RPBE": 14.6}}}}, "the lowest form, in r²SCAN": {"form": "The guest lies 2.05 Å from the nearest site, which is one of Ag.", "guest's nearest atoms' distances, Å": {"Ag": [2.1, 2.1, 2.1, 2.1, 2.1, 2.1]}, "guest's Bader charge, e": -0.2, "guest's Bader volume, Å³": 3.7, "quanta of the guest's vibrations, meV": [56, 56, 56], "relaxation volume, Å³": 0.6, "strain energy of the fixed cell, eV": 0.0, "atoms around the guest (x y z from it, Å)": "Ag 0.00 0.00 -2.10; Ag 0.00 0.00 2.10; Ag -2.10 0.00 0.00; Ag 2.10 0.00 0.00; Ag 0.00 -2.10 0.00; Ag 0.00 2.10 0.00; Ag -2.06 -2.06 -2.06; Ag -2.06 2.06 -2.06"}, "the highest saddle for travel in all three dimensions, in r²SCAN": {"on a hop in which": "the guest moves 1.78 Å", "form": "The guest lies 1.68 Å from the nearest site, which is one of Ag.", "guest's nearest atoms' distances, Å": {"Ag": [1.81, 1.81, 1.81]}, "guest's Bader charge, e": -0.15, "guest's Bader volume, Å³": 3.6, "quanta of the guest's vibrations across the path, meV": [142, 142], "relaxation volume, Å³": 2.6, "strain energy of the fixed cell, eV": 0.0, "atoms around the guest (x y z from it, Å)": "Ag -0.70 -0.70 1.52; Ag 1.52 -0.70 -0.70; Ag -0.70 1.52 -0.70; Ag 1.41 1.41 1.41; Ag -0.64 -0.64 -2.72; Ag -2.72 -0.64 -0.64; Ag -0.64 -2.72 -0.64; Ag 1.42 1.42 -2.71; Ag -2.71 1.42 1.42; Ag 1.42 -2.71 1.42"}, "path": {"about": "These hops can be repeated without end, with any steps between forms that differ by under 0.35 Å, which are taken to have no barrier and aren't listed. Energies here are r²SCAN's with the quicker settings, which can be 0.1 eV or more off, over form A, which is the lowest. A form with no energy wasn't fully relaxed in DFT, and its shape may be a learned potential's.", "forms": {"A": {"energy, eV": 0.0, "form": "The guest lies 2.05 Å from the nearest site, which is one of Ag.", "guest's nearest atoms' distances, Å": {"Ag": [2.1, 2.1, 2.1, 2.1, 2.1, 2.1]}}, "B": {"energy, eV": 0.1, "form": "The guest lies 1.78 Å from the nearest site, which is one of Ag.", "guest's nearest atoms' distances, Å": {"Ag": [1.87, 1.87, 1.87, 1.87]}}}, "hops": [{"from": "A", "to": "B", "in which": "the guest moves 1.78 Å", "top, eV": 0.2}, {"from": "B", "to": "A", "in which": "the guest moves 1.78 Å", "top, eV": 0.2}]}, "run_times": ["a perfect crystal, relaxed in r²SCAN in VASP, 3 runs (1 atoms): 24 to 101 s each on 32 vCPUs (AMD EPYC).", "a perfect crystal, relaxed in PBEsol in VASP, 2 runs (1 atoms): 40 to 52 s each on 32 vCPUs (AMD EPYC).", "a perfect crystal, relaxed in RPBE in VASP, 2 runs (1 atoms): 54 s each on 32 vCPUs (AMD EPYC).", "a perfect crystal, relaxed in r²SCAN+rVV10 in VASP, 2 runs (1 atoms): 99 to 155 s each on 32 vCPUs (AMD EPYC, Intel Xeon).", "a reference gas, relaxed in r²SCAN in VASP, with its vibrations (2 atoms): 197 s on 16 vCPUs (AMD EPYC).", "a reference gas, relaxed in PBEsol in VASP, with its vibrations (2 atoms): 195 s on 16 vCPUs (AMD EPYC).", "a reference gas, relaxed in RPBE in VASP, with its vibrations (2 atoms): 90 s on 16 vCPUs (AMD EPYC).", "a reference gas, relaxed in r²SCAN+rVV10 in VASP, with its vibrations (2 atoms): 550 s on 16 vCPUs (AMD EPYC).", "single points in r²SCAN and r²SCAN+rVV10 in VASP, with Bader charges by critic2, and r²SCAN's levels on the fine mesh, 4 runs (108 to 109 atoms): 1,971 to 2,138 s each on 32 vCPUs (AMD EPYC).", "a PBEsol single point in VASP, on the coarse mesh, 4 runs (108 to 109 atoms): 448 to 690 s each on 16 vCPUs (AMD EPYC, Intel Xeon).", "a RPBE single point in VASP, on the coarse mesh, 4 runs (108 to 109 atoms): 561 to 936 s each on 16 vCPUs (AMD EPYC, Intel Xeon).", "a search for forms and paths with the learned potential PET-MAD-S 1.6, which only proposes structures (109 atoms): 623 s on 8 vCPUs (AMD EPYC).", "a search for forms and paths with the learned potential PET-OMat-S 1.0, which only proposes structures (109 atoms): 266 s on 8 vCPUs (Intel Xeon).", "the choice of the next runs, with any further paths from the learned potential PET-MAD-S 1.6, 3 runs: 1 to 2 s each on 4 vCPUs (AMD EPYC, Intel Xeon).", "a r²SCAN single point in VASP, to screen a proposed structure, 4 runs (109 atoms): 530 to 967 s each on 16 vCPUs (AMD EPYC).", "a r²SCAN relaxation in VASP, with the guest's force constants, 2 runs (109 atoms): 1,426 to 3,888 s each on 32 vCPUs (AMD EPYC).", "a r²SCAN search for a saddle in VASP, with the guest's force constants and a descent to its ends (109 atoms): 3,628 s on 32 vCPUs (AMD EPYC).", "PBEsol single points in VASP, with and without spin, 2 runs (109 atoms): 1,202 to 1,722 s each on 16 vCPUs (AMD EPYC)."]}